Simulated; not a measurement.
{"material": "Pmn2₁ Ag₃AsS₄(010) on F-43m AlP(111)A", "family": "junctions of semiconductors and insulators", "design": {"substrate": "AlP", "film": "Ag3AsS4", "fit": 1}, "method": "One abrupt interface between two stoichiometric slabs in vacuum, at 0 K, with the film strained to the substrate. Each crystal was relaxed beforehand in r²SCAN+rVV10 in VASP. The learned potential PET-MAD ranked its faces and endings, and with D3 chose the arrangement, and but for a ferromagnet set the film's thinning and inner displacements and each slab's far face, which DFT holds as they are. r²SCAN+rVV10 in our DFT code (PAW, 480 eV, dipole correction) relaxed up to 6 Å on each side of the interface, and the same atoms of each slab alone, for up to three pairs of endings. The values are those of the pair with the highest work of separation less what its two cuts cost in the potential. Band edges are those of the unstrained bulk crystals in HSE06, plus any spin–orbit shift from r²SCAN in VASP, lined up by the atoms' potentials in each slab's middle, and followed to the interface along any field there.", "check_against_measurements": {"summary": "The valence offsets were compared with published measurements on 103 pairs, whatever face was measured, and the conduction offsets on 40, many of them derived from measured gaps. They were 0.91 and 0.93 eV off (root mean square). Half of the valence offsets were within 0.38 eV, but 19 missed by over 1 eV, and the worst by 3.9 eV. Sorted afterwards, those with a face that is said to be made neutral by a partly filled plane, or with a warning of a field, did no better than predicting no change, and those with a gap of over 6 eV were about 1.2 eV off. The work and the dipole are unchecked. About a fifth of the library was added after this comparison: most of its magnets, ordered alloys and semimetals, every crystal of over 24 atoms, and those with Pr, Nd or a noble gas.", "properties": {"valence offset": {"bar": "missed, with a mean error in a change of 0.92 eV, against a bar of 0.35 and 1.76 for predicting no change", "least_change_taken_as_resolved": "0.95 eV"}, "conduction offset": {"bar": "missed, with a mean error in a change of 0.70 eV, against a bar of 0.35 and 1.42 for predicting no change", "least_change_taken_as_resolved": "0.95 eV"}}}, "warnings": ["AlP's bare levels, and so the dipole, are those of its partly filled plane, and may be far from a real surface's.", "Nothing tests whether the two crystals would react, or whether this interface could be grown. Other faces, endings or oxygen contents can give very different values."], "caution": "Some of these results are doubtful; see the notes after them.", "substrate": {"formula": "AlP", "space_group": "F-43m", "lattice_lengths_A": [5.464, 5.464, 5.464], "face": "(111)A", "cells_in_the_ending": 4, "outer_planes_before_relaxing": "Al₃, P₄ at 0.8 Å", "hse06_gap_eV": 2.27, "spin_orbit_coupling_included": false, "bare_ionisation_energy_eV": 5.39, "bare_electron_affinity_eV": 3.12}, "film": {"formula": "Ag3AsS4", "space_group": "Pmn2_1", "lattice_lengths_A": [7.725, 6.966, 6.558], "face": "(010)", "cells_in_the_ending": 1, "outer_planes_before_relaxing": "S₂, Ag₂ at 0.3 Å, AgAsS at 1.2 Å, S at 1.7 Å", "hse06_gap_eV": 1.59, "spin_orbit_coupling_included": true, "bare_ionisation_energy_eV": 6.23, "bare_electron_affinity_eV": 4.64}, "fit": "2 cells of Ag₃AsS₄(010) on 8 of AlP(111)A, with [100] along [10-1], in 103.4 Å² and 240 atoms; the film is strained by +2.0% and +0.0% in the plane and −1.0% along its normal", "values": {"valence_offset_eV": -0.22, "conduction_offset_eV": -0.9, "work_of_separation_J_per_m2": 1.15, "shortest_distance_across_A": 2.32, "interface_dipole_eV": 0.62, "alignment": "staggered (type II), with the lower conduction edge in Ag₃AsS₄ and the higher valence edge in AlP"}, "standard_errors": {}, "definitions": {"valence_offset_eV": "The film's valence edge less the substrate's.", "conduction_offset_eV": "The film's conduction edge less the substrate's.", "work_of_separation_J_per_m2": "The energy to part the interface into two relaxed slabs, with the film still strained.", "shortest_distance_across_A": "The shortest distance between an atom of the substrate and one of the film.", "interface_dipole_eV": "How far joining raises the film's levels against the substrate's, from where a common vacuum level puts them."}, "search": ["the learned potential PET-MAD, with D3's dispersion, relaxed 32 placings of 2 pairs of endings, and has a work of separation of 1.20 J/m² for this one", "AlP(111)A is made neutral by a partly filled outer plane, and ends, before relaxing and in 4 cells of its face, in Al₃, P₄ at 0.8 Å", "Ag₃AsS₄ ends, before relaxing and in one cell of its face, in S₂, Ag₂ at 0.3 Å, AgAsS at 1.2 Å, S at 1.7 Å"], "other_endings": ["in the same DFT with AlP ending in P, Al₄ at 2.4 Å, which ranks 0.17 J/m² behind: valence offset +0.55 eV, conduction offset −0.13 eV, dipole +0.22 eV and work of separation 1.19 J/m²"], "bonding": "shortest distance across 2.32 Å (S–Al, the film's atom first); contacts within 1.17 times their covalent radii and 0.7 Å of both atoms' shortest: S–Al 4.8 per nm² at 2.32–2.46 Å, Ag–P 7.7 per nm² at 2.39–2.85 Å, Ag–Al 1.0 per nm² at 2.83 Å", "structure": {"cell_A": [[7.727, 0.0, 0.0], [0.0, 13.383, 0.0], [0.0, 0.0, 61.44]], "symbols": "Al P P P P Al Al Al Al P P P P Al Al Al Al P P P P Al Al Al Al P P P P Al Al Al Al P P P P Al Al Al Al P P P P Al Al Al Al P P P P Al Al Al Al P P P P Al Al Al Al P P P P Al Al Al Al P P P P Al Al Al Al P P P P Al Al Al Al P P P P Al Al Al Al P P P P Al Al Al Al P P P P Al Al Al S S Ag Ag As S Ag S S Ag S As Ag Ag S S S S Ag Ag As S Ag S S Ag S As Ag Ag S S S S Ag Ag As S Ag S S Ag S As Ag Ag S S S S Ag Ag As S Ag S S Ag S As Ag Ag S S S S Ag Ag As S Ag S S Ag S As Ag Ag S S S S Ag Ag As S Ag S S Ag S As Ag Ag S S S S Ag Ag As S Ag S S Ag S As Ag Ag S S S S Ag Ag As S Ag S S Ag S As Ag Ag S S", "substrate_atoms": 112, "positions_from_the_learned_potential_A": [[5.79, 7.81, 6.81], [3.77, 2.18, 7.71], [5.79, 5.69, 7.71], [0.09, 2.18, 7.71], [1.93, 5.58, 7.54], [3.72, 6.61, 8.59], [1.93, 3.51, 8.59], [0.14, 6.61, 8.59], [5.79, 3.35, 8.23], [5.8, 3.35, 10.7], [0.01, 6.69, 10.93], [1.93, 3.35, 10.93], [3.86, 6.69, 10.93], [1.93, 1.12, 11.65], [3.86, 4.46, 11.65], [5.8, 1.12, 11.65], [7.73, 4.46, 11.65], [0.0, 4.46, 14.02], [5.8, 1.12, 14.02], [3.86, 4.46, 14.02], [1.93, 1.12, 14.02], [3.86, 2.23, 14.81], [5.8, 5.58, 14.81], [0.0, 2.23, 14.81], [1.93, 5.58, 14.81], [1.93, 5.58, 17.17], [0.0, 2.23, 17.17], [5.8, 5.58, 17.17], [3.86, 2.23, 17.17], [5.8, 3.35, 17.96], [0.0, 6.69, 17.96], [1.93, 3.35, 17.96], [3.86, 6.69, 17.96], [3.86, 6.69, 20.33], [1.93, 3.35, 20.33], [0.0, 6.69, 20.33], [5.8, 3.35, 20.33], [0.0, 4.46, 21.11], [5.8, 1.12, 21.11], [3.86, 4.46, 21.11], [1.93, 1.12, 21.11], [1.94, 1.12, 23.46], [3.87, 4.48, 23.5], [5.79, 1.11, 23.46], [7.72, 4.47, 23.46], [1.92, 5.57, 24.29], [7.72, 2.23, 24.22], [5.82, 5.58, 24.33], [3.87, 2.25, 24.24], [3.87, 2.21, 26.63], [5.91, 5.51, 26.72], [0.03, 2.14, 26.52], [1.93, 5.52, 26.64], [1.84, 3.3, 27.26], [0.09, 6.65, 27.42], [5.91, 3.25, 27.25], [1.93, 1.12, 6.81], [7.63, 8.87, 7.71], [1.93, 12.38, 7.71], [3.95, 8.87, 7.71], [5.79, 12.27, 7.54], [7.58, 13.3, 8.59], [5.79, 10.21, 8.59], [4.01, 13.3, 8.59], [1.93, 10.04, 8.23], [1.93, 10.04, 10.7], [3.87, 13.38, 10.93], [5.8, 10.04, 10.93], [7.72, 13.38, 10.93], [5.8, 7.81, 11.65], [0.0, 11.15, 11.65], [1.93, 7.81, 11.65], [3.86, 11.15, 11.65], [3.86, 11.15, 14.02], [1.93, 7.81, 14.02], [0.0, 11.15, 14.02], [5.8, 7.81, 14.02], [0.0, 8.92, 14.81], [1.93, 12.27, 14.81], [3.86, 8.92, 14.81], [5.8, 12.27, 14.81], [5.8, 12.27, 17.17], [3.86, 8.92, 17.17], [1.93, 12.27, 17.17], [0.0, 8.92, 17.17], [1.93, 10.04, 17.96], [3.86, 13.38, 17.96], [5.8, 10.04, 17.96], [0.0, 13.38, 17.96], [0.0, 0.0, 20.33], [5.8, 10.04, 20.33], [3.86, 13.38, 20.33], [1.93, 10.04, 20.33], [3.86, 11.15, 21.11], [1.93, 7.81, 21.11], [0.0, 11.15, 21.11], [5.8, 7.81, 21.11], [5.79, 7.8, 23.48], [0.0, 11.14, 23.48], [1.94, 7.79, 23.47], [3.86, 11.16, 23.47], [5.8, 12.26, 24.26], [3.86, 8.93, 24.27], [1.92, 12.28, 24.26], [0.01, 8.89, 24.22], [0.0, 8.86, 26.59], [1.84, 12.24, 26.65], [3.87, 8.93, 26.61], [5.83, 12.23, 26.6], [5.78, 10.02, 27.24], [3.86, 13.28, 26.93], [1.95, 10.0, 27.24], [2.09, 12.97, 54.62], [5.62, 12.97, 54.63], [1.82, 1.82, 53.69], [5.9, 1.82, 53.69], [3.86, 5.59, 53.53], [3.86, 3.39, 53.61], [7.72, 12.62, 53.2], [7.72, 3.23, 52.79], [3.87, 13.16, 51.49], [3.85, 2.4, 51.25], [7.72, 0.08, 50.79], [7.72, 2.28, 50.81], [2.1, 5.47, 50.04], [5.62, 5.44, 50.03], [1.78, 2.98, 49.75], [5.94, 2.98, 49.75], [2.07, 13.02, 47.62], [5.64, 13.02, 47.62], [1.76, 2.1, 47.34], [5.97, 2.12, 47.32], [3.86, 5.62, 46.53], [3.85, 3.43, 46.55], [7.72, 12.5, 46.26], [0.01, 3.21, 45.93], [3.87, 13.24, 44.54], [3.86, 2.47, 44.21], [7.71, 0.08, 43.92], [7.72, 2.27, 43.94], [2.1, 5.47, 43.14], [5.62, 5.44, 43.13], [1.78, 2.98, 42.85], [5.94, 2.98, 42.85], [2.07, 13.02, 40.72], [5.64, 13.02, 40.72], [1.76, 2.1, 40.44], [5.97, 2.12, 40.42], [3.86, 5.62, 39.63], [3.85, 3.43, 39.65], [7.72, 12.5, 39.36], [0.01, 3.21, 39.03], [3.87, 13.24, 37.64], [3.86, 2.47, 37.31], [7.71, 0.08, 37.03], [7.72, 2.27, 37.04], [2.1, 5.47, 36.24], [5.62, 5.44, 36.23], [1.78, 2.98, 35.95], [5.94, 2.98, 35.95], [2.07, 13.02, 33.82], [5.64, 13.02, 33.82], [1.88, 2.07, 33.56], [5.95, 2.05, 33.59], [3.85, 5.62, 32.73], [3.91, 3.45, 32.9], [7.71, 12.33, 32.53], [0.02, 3.26, 32.39], [4.19, 13.12, 30.66], [3.65, 2.16, 30.7], [7.72, 0.26, 30.27], [0.03, 2.44, 30.39], [3.9, 6.66, 27.34], [5.72, 5.83, 29.55], [1.79, 3.48, 29.56], [5.83, 3.21, 29.56], [2.09, 6.28, 54.62], [5.62, 6.28, 54.63], [1.82, 8.51, 53.69], [5.9, 8.51, 53.69], [3.86, 12.28, 53.53], [3.86, 10.09, 53.61], [7.72, 5.93, 53.2], [7.72, 9.93, 52.79], [3.87, 6.47, 51.49], [3.85, 9.09, 51.25], [7.72, 6.78, 50.79], [7.72, 8.97, 50.81], [2.1, 12.16, 50.04], [5.62, 12.13, 50.03], [1.78, 9.67, 49.75], [5.94, 9.67, 49.75], [2.07, 6.33, 47.62], [5.64, 6.33, 47.62], [1.76, 8.79, 47.34], [5.97, 8.81, 47.32], [3.86, 12.31, 46.53], [3.85, 10.12, 46.55], [7.72, 5.81, 46.26], [0.01, 9.9, 45.93], [3.87, 6.55, 44.54], [3.86, 9.16, 44.21], [7.71, 6.77, 43.92], [7.72, 8.97, 43.94], [2.1, 12.16, 43.14], [5.62, 12.13, 43.13], [1.78, 9.67, 42.85], [5.94, 9.67, 42.85], [2.07, 6.33, 40.72], [5.64, 6.33, 40.72], [1.76, 8.79, 40.44], [5.97, 8.81, 40.42], [3.86, 12.31, 39.63], [3.85, 10.12, 39.65], [7.72, 5.81, 39.36], [0.01, 9.9, 39.03], [3.87, 6.55, 37.64], [3.86, 9.16, 37.31], [7.71, 6.77, 37.03], [7.72, 8.97, 37.04], [2.1, 12.16, 36.24], [5.62, 12.13, 36.23], [1.78, 9.67, 35.95], [5.94, 9.67, 35.95], [2.07, 6.33, 33.82], [5.64, 6.33, 33.82], [1.83, 8.75, 33.6], [5.76, 8.78, 33.57], [3.86, 12.32, 32.71], [3.8, 10.15, 32.83], [7.7, 5.84, 32.3], [7.7, 9.78, 32.33], [3.61, 6.38, 30.68], [4.0, 8.82, 30.63], [0.22, 6.93, 29.83], [7.72, 9.19, 30.24], [2.25, 12.87, 29.19], [7.63, 0.01, 27.7], [1.91, 10.11, 29.55], [5.87, 10.18, 29.54]], "relaxed_positions_A": [[5.79, 7.81, 6.81], [3.77, 2.18, 7.71], [5.79, 5.69, 7.71], [0.09, 2.18, 7.71], [1.93, 5.58, 7.54], [3.72, 6.61, 8.59], [1.93, 3.51, 8.59], [0.14, 6.61, 8.59], [5.79, 3.35, 8.23], [5.8, 3.35, 10.7], [0.01, 6.69, 10.93], [1.93, 3.35, 10.93], [3.86, 6.69, 10.93], [1.93, 1.12, 11.65], [3.86, 4.46, 11.65], [5.8, 1.12, 11.65], [7.73, 4.46, 11.65], [0.0, 4.46, 14.02], [5.8, 1.12, 14.02], [3.86, 4.46, 14.02], [1.93, 1.12, 14.02], [3.86, 2.23, 14.81], [5.8, 5.58, 14.81], [0.0, 2.23, 14.81], [1.93, 5.58, 14.81], [1.93, 5.58, 17.17], [0.0, 2.23, 17.17], [5.8, 5.58, 17.17], [3.86, 2.23, 17.17], [5.8, 3.35, 17.96], [0.0, 6.69, 17.96], [1.93, 3.35, 17.96], [3.86, 6.69, 17.96], [3.86, 6.69, 20.33], [1.93, 3.35, 20.33], [0.0, 6.69, 20.33], [5.8, 3.35, 20.33], [0.0, 4.46, 21.11], [5.8, 1.12, 21.11], [3.86, 4.46, 21.11], [1.93, 1.12, 21.11], [1.94, 1.13, 23.47], [3.87, 4.49, 23.5], [5.79, 1.11, 23.47], [7.72, 4.48, 23.47], [1.92, 5.57, 24.31], [7.72, 2.24, 24.23], [5.81, 5.59, 24.34], [3.87, 2.25, 24.24], [3.87, 2.21, 26.65], [5.92, 5.51, 26.73], [0.03, 2.13, 26.54], [1.95, 5.52, 26.67], [1.85, 3.31, 27.25], [0.1, 6.64, 27.4], [5.92, 3.27, 27.24], [1.93, 1.12, 6.81], [7.63, 8.87, 7.71], [1.93, 12.38, 7.71], [3.95, 8.87, 7.71], [5.79, 12.27, 7.54], [7.58, 13.3, 8.59], [5.79, 10.21, 8.59], [4.01, 13.3, 8.59], [1.93, 10.04, 8.23], [1.93, 10.04, 10.7], [3.87, 13.38, 10.93], [5.8, 10.04, 10.93], [7.72, 13.38, 10.93], [5.8, 7.81, 11.65], [0.0, 11.15, 11.65], [1.93, 7.81, 11.65], [3.86, 11.15, 11.65], [3.86, 11.15, 14.02], [1.93, 7.81, 14.02], [0.0, 11.15, 14.02], [5.8, 7.81, 14.02], [0.0, 8.92, 14.81], [1.93, 12.27, 14.81], [3.86, 8.92, 14.81], [5.8, 12.27, 14.81], [5.8, 12.27, 17.17], [3.86, 8.92, 17.17], [1.93, 12.27, 17.17], [0.0, 8.92, 17.17], [1.93, 10.04, 17.96], [3.86, 13.38, 17.96], [5.8, 10.04, 17.96], [0.0, 13.38, 17.96], [0.0, 0.0, 20.33], [5.8, 10.04, 20.33], [3.86, 13.38, 20.33], [1.93, 10.04, 20.33], [3.86, 11.15, 21.11], [1.93, 7.81, 21.11], [0.0, 11.15, 21.11], [5.8, 7.81, 21.11], [5.78, 7.81, 23.49], [0.0, 11.15, 23.49], [1.94, 7.79, 23.48], [3.85, 11.16, 23.48], [5.79, 12.27, 24.27], [3.86, 8.93, 24.29], [1.92, 12.3, 24.26], [0.01, 8.89, 24.23], [0.0, 8.87, 26.61], [1.86, 12.24, 26.66], [3.87, 8.91, 26.64], [5.85, 12.23, 26.63], [5.78, 10.02, 27.26], [3.88, 13.28, 26.93], [1.96, 10.0, 27.25], [2.08, 12.96, 54.64], [5.61, 12.96, 54.64], [1.81, 1.81, 53.71], [5.89, 1.81, 53.71], [3.84, 5.58, 53.55], [3.85, 3.39, 53.63], [7.7, 12.62, 53.22], [7.71, 3.23, 52.8], [3.86, 13.15, 51.51], [3.84, 2.39, 51.27], [7.7, 0.08, 50.81], [7.7, 2.27, 50.83], [2.08, 5.46, 50.06], [5.61, 5.43, 50.05], [1.76, 2.98, 49.77], [5.92, 2.97, 49.77], [2.06, 13.01, 47.64], [5.62, 13.02, 47.64], [1.75, 2.09, 47.36], [5.95, 2.11, 47.34], [3.84, 5.62, 46.55], [3.84, 3.43, 46.57], [7.71, 12.49, 46.28], [-0.0, 3.2, 45.95], [3.86, 13.24, 44.56], [3.85, 2.47, 44.23], [7.69, 0.08, 43.94], [7.71, 2.27, 43.96], [2.08, 5.46, 43.16], [5.61, 5.43, 43.15], [1.76, 2.98, 42.87], [5.92, 2.97, 42.87], [2.06, 13.01, 40.74], [5.62, 13.02, 40.74], [1.75, 2.09, 40.46], [5.95, 2.11, 40.44], [3.84, 5.62, 39.65], [3.84, 3.43, 39.67], [7.71, 12.49, 39.38], [-0.0, 3.2, 39.05], [3.86, 13.24, 37.66], [3.85, 2.47, 37.33], [7.69, 0.08, 37.05], [7.71, 2.27, 37.06], [2.08, 5.46, 36.26], [5.61, 5.43, 36.25], [1.76, 2.98, 35.97], [5.92, 2.97, 35.97], [2.06, 13.01, 33.84], [5.62, 13.02, 33.84], [1.88, 2.07, 33.58], [5.92, 2.05, 33.58], [3.83, 5.63, 32.75], [3.89, 3.45, 32.9], [7.71, 12.33, 32.53], [0.01, 3.26, 32.42], [4.18, 13.13, 30.7], [3.68, 2.17, 30.68], [7.68, 0.26, 30.29], [0.02, 2.42, 30.41], [3.92, 6.64, 27.41], [5.69, 5.86, 29.56], [1.78, 3.46, 29.58], [5.84, 3.24, 29.58], [2.08, 6.27, 54.64], [5.61, 6.27, 54.64], [1.81, 8.5, 53.71], [5.89, 8.5, 53.71], [3.84, 12.27, 53.55], [3.85, 10.08, 53.63], [7.7, 5.93, 53.22], [7.71, 9.92, 52.8], [3.86, 6.46, 51.51], [3.84, 9.08, 51.27], [7.7, 6.77, 50.81], [7.7, 8.96, 50.83], [2.08, 12.15, 50.06], [5.61, 12.12, 50.05], [1.76, 9.67, 49.77], [5.92, 9.66, 49.77], [2.06, 6.32, 47.64], [5.62, 6.33, 47.64], [1.75, 8.78, 47.36], [5.95, 8.81, 47.34], [3.84, 12.31, 46.55], [3.84, 10.12, 46.57], [7.71, 5.8, 46.28], [-0.0, 9.89, 45.95], [3.86, 6.54, 44.56], [3.85, 9.16, 44.23], [7.69, 6.77, 43.94], [7.71, 8.96, 43.96], [2.08, 12.15, 43.16], [5.61, 12.12, 43.15], [1.76, 9.67, 42.87], [5.92, 9.66, 42.87], [2.06, 6.32, 40.74], [5.62, 6.33, 40.74], [1.75, 8.78, 40.46], [5.95, 8.81, 40.44], [3.84, 12.31, 39.65], [3.84, 10.12, 39.67], [7.71, 5.8, 39.38], [-0.0, 9.89, 39.05], [3.86, 6.54, 37.66], [3.85, 9.16, 37.33], [7.69, 6.77, 37.05], [7.71, 8.96, 37.06], [2.08, 12.15, 36.26], [5.61, 12.12, 36.25], [1.76, 9.67, 35.97], [5.92, 9.66, 35.97], [2.06, 6.32, 33.84], [5.62, 6.33, 33.84], [1.86, 8.75, 33.6], [5.77, 8.77, 33.58], [3.85, 12.33, 32.73], [3.82, 10.15, 32.79], [7.69, 5.86, 32.31], [7.7, 9.78, 32.36], [3.58, 6.36, 30.7], [3.97, 8.8, 30.56], [0.23, 6.91, 29.84], [7.72, 9.18, 30.25], [2.26, 12.85, 29.21], [7.66, 0.02, 27.72], [1.91, 10.13, 29.57], [5.87, 10.2, 29.57]], "largest_force_eV_per_A": 0.035}, "notes_on_the_results": {"known_limit": "The crystals have begun to react or mix, which the values include, where atoms have lost at least half of their shortest bonds to their own crystal and are bonded to the other: 2 Ag of Ag₃AsS₄ (from S to P). Where a line on other endings gives only their values, their warnings weren't printed. Such an ending may have a field, charge in its bands, next to no gap or rearranged atoms, as about half of those in a test of junctions did. Our DFT code often warns that a k-mesh, which is shifted off Γ, lacks the crystal's symmetry. For 107 bulk crystals with that warning, the HSE06 gaps were within 0.1 eV of VASP's. Its effect on the slabs is untested.", "warnings": ["The joined cell has next to no gap in r²SCAN, so the offsets depend on how the states there are filled.", "The interface has rearranged, moving an atom of Ag in Ag₃AsS₄ by 2.9 Å. The work includes that, and another search could end elsewhere."]}, "run_times": ["structure search with the learned potential PET-MAD and D3 (240 atoms): 827 s on 16 vCPUs (AMD EPYC).", "r²SCAN+rVV10 potentials and edges of a bulk crystal in our DFT code, 2 runs (2 to 16 atoms): 12 to 13 s each on 16 vCPUs (AMD EPYC).", "HSE06 band edges of a bulk crystal in our DFT code, 2 runs (2 to 16 atoms): 4 to 12 s each on 16 vCPUs (AMD EPYC, Intel Xeon).", "r²SCAN+rVV10 relaxation of a slab in our DFT code, 5 runs (112 to 240 atoms): 57 to 710 s each on 16 vCPUs (AMD EPYC, Intel Xeon).", "r²SCAN+rVV10 single point of a slab in our DFT code, 5 runs (112 to 240 atoms): 49 to 794 s each on 16 vCPUs (AMD EPYC, Intel Xeon)."]}